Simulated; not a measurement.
{"material": "amorphous Si₆₃La₂₀Al₁₇ oxynitride with 40% N", "family": "silicate, aluminate and oxynitride glasses", "design": {"Al": 17, "Mg": 0, "Sr": 0, "La": 20, "Y": 0, "Sc": 0, "Ta": 0, "Ti": 0, "nitrogen": 40}, "nominal_atomic_percent": {"Si": 25.07, "La": 7.96, "Al": 6.77, "O": 36.12, "N": 24.08}, "method": "One small cell of this glass, which a learned potential quenched from the melt. r²SCAN in the DFT code relaxed the atoms without spin, in a cell whose volume the potential had set, and HSE06 was run on the result. A gap lies between a cell's highest filled and lowest empty levels at Γ, so tail and defect states count. The formation energy is from the elements' crystals and O₂ and N₂ molecules, with no correction. The quench is many orders of magnitude faster than any real melt's, and the glass has no hydrogen or pores, so a deposited film may be denser or lighter. This composition may crystallise, unmix or lose nitrogen when it is really melted.", "check_against_measurements": "None of these values has been checked against measurements.", "atoms_in_the_cell": {"Al": 6, "La": 7, "N": 19, "O": 29, "Si": 19}, "shows_crystalline_order": false, "formation_energy_ev_per_atom": -2.387, "r2scan_gap_ev": 3.146, "hse06_gap_ev": 4.431, "relaxation": {"converged": true, "steps": 9, "energy_change_ev": -0.096, "largest_force_left_ev_per_angstrom": 0.013}, "structure_from_the_learned_potential": {"cubic_cell_side_angstrom": 10.152, "positions_angstrom": {"Al": [[4.531, 3.85, 6.215], [9.833, 5.743, 7.531], [0.179, 4.181, 9.975], [2.123, 9.348, 4.426], [2.697, 2.409, 9.442], [5.744, 9.352, 1.07]], "La": [[9.566, 8.284, 9.741], [7.898, 5.868, 2.051], [6.129, 5.265, 8.944], [9.969, 2.108, 6.584], [6.72, 2.175, 3.634], [2.29, 5.981, 5.269], [3.707, 4.873, 1.389]], "N": [[1.442, 6.179, 7.489], [5.326, 1.077, 8.297], [5.053, 8.712, 9.679], [9.075, 7.457, 7.096], [1.908, 9.471, 2.579], [3.786, 6.238, 9.107], [6.961, 9.994, 4.298], [9.209, 2.98, 4.009], [0.738, 8.127, 4.912], [9.408, 4.345, 6.417], [3.142, 6.947, 2.489], [7.342, 4.901, 4.305], [6.586, 9.115, 7.088], [7.474, 1.63, 6.365], [3.512, 9.027, 7.807], [7.099, 2.533, 9.277], [1.974, 4.132, 9.611], [5.897, 7.251, 3.835], [0.259, 7.412, 1.99]], "O": [[2.112, 1.396, 8.097], [2.573, 4.071, 3.855], [2.192, 8.161, 0.125], [2.623, 1.297, 0.637], [5.844, 0.968, 0.994], [4.75, 3.182, 2.685], [0.596, 1.666, 2.139], [4.415, 3.005, 9.839], [0.828, 9.221, 7.616], [3.199, 4.26, 7.208], [5.906, 3.603, 7.22], [7.208, 8.557, 1.776], [4.805, 9.154, 2.516], [6.031, 5.254, 1.038], [8.694, 0.225, 9.773], [2.025, 0.319, 5.786], [9.892, 4.189, 1.563], [6.615, 6.45, 6.526], [9.408, 5.511, 9.28], [8.415, 7.722, 3.821], [4.744, 5.309, 5.243], [9.734, 2.614, 9.356], [8.332, 2.185, 1.524], [4.448, 2.505, 5.137], [2.863, 1.471, 3.352], [7.352, 7.269, 8.964], [9.953, 5.725, 4.099], [9.09, 9.872, 6.019], [3.505, 8.274, 4.731]], "Si": [[3.553, 7.943, 9.263], [7.026, 8.555, 3.44], [4.315, 7.874, 3.362], [9.997, 7.354, 3.651], [7.405, 7.63, 7.38], [10.067, 8.588, 6.354], [5.185, 9.536, 8.146], [8.48, 1.801, 10.034], [6.216, 5.978, 4.97], [1.901, 7.963, 1.798], [8.955, 4.506, 4.799], [6.543, 2.145, 7.634], [7.421, 10.144, 5.92], [2.026, 0.903, 2.061], [5.578, 1.854, 9.843], [3.589, 2.828, 3.781], [9.651, 2.792, 2.406], [2.535, 5.261, 8.379], [2.255, 10.09, 7.362]]}}, "structure_relaxed_by_dft": {"cubic_cell_side_angstrom": 10.152, "positions_angstrom": {"Al": [[4.534, 3.837, 6.23], [9.823, 5.759, 7.539], [0.147, 4.169, 9.975], [2.128, 9.341, 4.421], [2.683, 2.39, 9.446], [5.737, 9.335, 1.072]], "La": [[9.605, 8.273, 9.718], [7.851, 5.876, 2.022], [6.053, 5.281, 8.95], [9.98, 2.127, 6.599], [6.75, 2.172, 3.661], [2.29, 5.981, 5.285], [3.639, 4.858, 1.424]], "N": [[1.431, 6.184, 7.506], [5.324, 1.071, 8.299], [5.048, 8.702, 9.676], [9.064, 7.471, 7.112], [1.906, 9.483, 2.581], [3.748, 6.238, 9.126], [6.959, 9.984, 4.316], [9.209, 3.001, 4.0], [0.731, 8.124, 4.906], [9.438, 4.36, 6.404], [3.148, 6.965, 2.462], [7.349, 4.916, 4.316], [6.586, 9.116, 7.108], [7.473, 1.62, 6.384], [3.502, 9.031, 7.807], [7.081, 2.545, 9.311], [1.944, 4.115, 9.605], [5.884, 7.242, 3.823], [0.268, 7.417, 1.981]], "O": [[2.115, 1.404, 8.063], [2.617, 4.066, 3.825], [2.171, 8.188, 0.117], [2.642, 1.235, 0.605], [5.852, 0.944, 0.987], [4.821, 3.207, 2.701], [0.693, 1.761, 2.145], [4.397, 2.994, 9.848], [0.825, 9.238, 7.598], [3.191, 4.278, 7.199], [5.913, 3.596, 7.23], [7.203, 8.555, 1.784], [4.798, 9.164, 2.519], [6.009, 5.279, 1.044], [8.679, 0.205, 9.757], [2.037, 0.331, 5.76], [9.852, 4.194, 1.55], [6.613, 6.457, 6.535], [9.394, 5.505, 9.277], [8.408, 7.716, 3.832], [4.748, 5.301, 5.263], [9.717, 2.596, 9.347], [8.373, 2.116, 1.541], [4.473, 2.501, 5.141], [2.965, 1.457, 3.321], [7.337, 7.24, 8.974], [9.967, 5.728, 4.083], [9.084, 9.871, 5.998], [3.511, 8.266, 4.728]], "Si": [[3.54, 7.945, 9.261], [7.018, 8.554, 3.444], [4.308, 7.879, 3.351], [9.986, 7.352, 3.639], [7.392, 7.629, 7.4], [10.058, 8.592, 6.343], [5.18, 9.533, 8.153], [8.471, 1.781, 10.037], [6.207, 5.983, 4.975], [1.905, 7.975, 1.79], [8.961, 4.522, 4.791], [6.546, 2.147, 7.655], [7.42, 10.135, 5.934], [2.079, 0.909, 2.063], [5.558, 1.844, 9.852], [3.651, 2.834, 3.77], [9.668, 2.798, 2.401], [2.511, 5.255, 8.395], [2.257, 10.093, 7.338]]}}, "run_times": ["a learned potential's quench at 7 K/ps in LAMMPS, 4 melts to a run, 4 runs (397 to 402 atoms): 4,284 to 4,327 s each on 4 vCPUs (AMD EPYC).", "a learned potential's quench of 6 small cells in LAMMPS (78 atoms): 190 s on 4 vCPUs (AMD EPYC).", "r²SCAN relaxation, 6 runs (78 to 80 atoms): 36 to 65 s each on 16 vCPUs (Intel Xeon).", "r²SCAN single point, 6 runs (78 to 80 atoms): 6 to 8 s each on 16 vCPUs (AMD EPYC).", "HSE06 single point, 6 runs (78 to 80 atoms): 12 to 32 s each on 16 vCPUs (AMD EPYC, Intel Xeon)."]}